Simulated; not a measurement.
{"material": "P-62m CaAgAs(10-10) on C222₁ Y₃TaO₇(110)", "family": "junctions of semiconductors and insulators", "design": {"substrate": "Y3TaO7", "film": "CaAgAs", "fit": 1}, "method": "One abrupt interface between two stoichiometric slabs in vacuum, at 0 K, with the film strained to the substrate. Indices are on the axes of each space group's standard setting. Each crystal was relaxed beforehand in r²SCAN+rVV10 in VASP. The learned potential PET-MAD ranked its faces and endings, and with D3 chose the arrangement, and but for magnetic metals and some other magnets set the film's thinning and inner displacements and each slab's far face, which DFT holds as they are. r²SCAN+rVV10 in our DFT code (PAW, 480 eV, dipole correction) relaxed up to 6 Å on each side of the interface, and the same atoms of each slab alone, for up to three pairs of endings. The values are those of the pair with the highest work of separation less the cost of its two cuts, which is the potential's less what the bare slabs gain in DFT. Band edges are those of the unstrained bulk crystals in HSE06, plus any spin–orbit shift, lined up by the atoms' potentials in each slab's middle, and followed to the interface along any field there. The spin–orbit shifts of CaAgAs are HSE06's own, on that build. They're how far the whole zone's edges move, against the mean potential, when the coupling is turned on. The spin–orbit shifts of Y₃TaO₇ are from r²SCAN in VASP.", "check_against_measurements": {"summary": "The valence offsets were compared with published measurements on 103 pairs, whatever face was measured, and the conduction offsets on 40, many of them derived from measured gaps. They were 0.91 and 0.93 eV off (root mean square). Half of the valence offsets were within 0.38 eV, but 19 missed by over 1 eV, and the worst by 3.9 eV. Sorted afterwards, those with a face that is said to be made neutral by a partly filled plane, or with a warning of a field, did no better than predicting no change, and those with a gap of over 6 eV were about 1.2 eV off. The work and the dipole are unchecked. About a fifth of the library was added after this comparison: most of its magnets, ordered alloys and semimetals, every crystal of over 24 atoms, and those with Pr, Nd or a noble gas.", "properties": {"valence offset": {"bar": "missed, with a mean error in a change of 0.92 eV, against a bar of 0.35 and 1.76 for predicting no change", "least_change_taken_as_resolved": "0.95 eV"}, "conduction offset": {"bar": "missed, with a mean error in a change of 0.70 eV, against a bar of 0.35 and 1.42 for predicting no change", "least_change_taken_as_resolved": "0.95 eV"}}}, "warnings": ["Nothing tests how far the two crystals would react in time, or whether this interface could be grown. Other faces, endings or oxygen contents can give very different values."], "caution": "Some of these results are doubtful; see the notes after them.", "substrate": {"formula": "Y3TaO7", "space_group": "C222_1", "lattice_lengths_A": [7.451, 10.467, 7.424], "face": "(110)", "cells_in_the_ending": 1, "outer_planes_before_relaxing": "O₃, Y₂ at 0.9 Å, Y₂ at 1.2 Å, O₃ at 1.9 Å (the cut goes through a plane of O₄, and leaves it partly filled, with O₃)", "on_the_relaxed_bare_face": "each element's outermost atom lies at a depth of 0.0 Å for O, 0.7 Å for Y and 4.0 Å for Ta", "hse06_gap_eV": 5.07, "r2scan_rvv10_gap_without_spin_orbit_coupling_eV": 4.06, "spin_orbit_coupling_included": true, "bare_ionisation_energy_eV": 7.09, "bare_electron_affinity_eV": 2.03}, "film": {"formula": "CaAgAs", "space_group": "P-62m", "lattice_lengths_A": [7.18, 7.18, 4.264], "face": "(10-10)", "cells_in_the_ending": 1, "outer_planes_before_relaxing": "CaAgAs, Ag at 1.6 Å, As at 2.1 Å, Ca at 2.6 Å", "on_the_relaxed_bare_face": "each element's outermost atom lies at a depth of 0.0 Å for As, 0.1 Å for Ca and 0.2 Å for Ag", "note": "The lattice lengths are the unstrained crystal's, and the bare levels the strained film's.", "hse06_gap_eV": 0.06, "r2scan_rvv10_gap_without_spin_orbit_coupling_eV": 0.1, "spin_orbit_coupling_included": true, "bare_ionisation_energy_eV": 3.28, "bare_electron_affinity_eV": 3.22}, "fit": "3 cells of CaAgAs(10-10) on 2 of Y₃TaO₇(110), with [1-210] along [001], in 95.4 Å² and 240 atoms; the film is strained by +3.4% and +0.4% in the plane and −1.0% along its normal", "values": {"valence_offset_eV": 4.08, "conduction_offset_eV": -0.93, "work_of_separation_J_per_m2": 1.49, "shortest_distance_across_A": 2.15, "interface_dipole_eV": 0.27, "alignment": "straddling (type I), with the lower conduction edge in CaAgAs and the higher valence edge in CaAgAs"}, "standard_errors": {}, "definitions": {"valence_offset_eV": "The film's valence edge less the substrate's.", "conduction_offset_eV": "The film's conduction edge less the substrate's.", "work_of_separation_J_per_m2": "The energy to part the interface into two relaxed slabs, with the film still strained.", "shortest_distance_across_A": "The shortest distance between an atom of the substrate and one of the film.", "interface_dipole_eV": "How far joining raises the film's levels against the substrate's, from where a common vacuum level puts them."}, "search": ["the learned potential PET-MAD, with D3's dispersion, relaxed 96 placings of 6 pairs of endings, and has a work of separation of 1.60 J/m² for this one", "Y₃TaO₇ ends, before relaxing and in one cell of its face, in O₃, Y₂ at 0.9 Å, Y₂ at 1.2 Å, O₃ at 1.9 Å (the cut goes through a plane of O₄, and leaves it partly filled, with O₃)", "CaAgAs ends, before relaxing and in one cell of its face, in CaAgAs, Ag at 1.6 Å, As at 2.1 Å, Ca at 2.6 Å"], "other_endings": ["in the same DFT with CaAgAs ending in Ag, As at 0.5 Å, Ca at 1.0 Å, Ca at 2.1 Å, which ranks 0.12 J/m² behind: valence offset +4.17 eV, conduction offset −0.84 eV, dipole +0.73 eV and work of separation 1.37 J/m², with a bare ionisation energy of 3.70 eV for CaAgAs and Ag–O nearest across (its joined cell's furthest atom, of Ca, moved 0.48 Å)", "in the same DFT with CaAgAs ending in Ca, As at 0.5 Å, Ag at 1.0 Å, CaAgAs at 2.6 Å, which ranks 0.22 J/m² behind: valence offset +3.95 eV, conduction offset −1.06 eV, dipole −0.51 eV and work of separation 1.28 J/m², with a bare ionisation energy of 2.63 eV for CaAgAs and Ca–O nearest across (its joined cell's furthest atom, of O, moved 0.38 Å)"], "bonding": "shortest distance across 2.15 Å (Ca–O, the film's atom first); contacts within 1.17 times their covalent radii and 0.7 Å of both atoms' shortest: Ca–O 5.2 per nm² at 2.15–2.65 Å, Ag–O 1.0 per nm² at 2.37 Å, As–Y 6.3 per nm² at 3.00–3.60 Å, Ag–Y 1.0 per nm² at 3.05 Å", "structure": {"cell_A": [[0.0, 7.424, 0.0], [-12.848, 0.0, 0.0], [0.0, 0.0, 56.0]], "symbols": "O O O O Ta Y Y Ta O O O O O O O Y Y Y Y O O O O O O O Ta Y Y Ta O O O O O O O Y Y Y Y O O O O O O O Ta Y Y Ta O O O O O O O Y Y Y Y O O O O O O O Ta Y Y Ta O O O O O O O Y Y Y Y O O O O O O O Ta Y Y Ta O O O O O O O Y Y Y Y O O O O O O O Ta Y Y Ta O O O O O O O Y Y Y Y O O O Ag As Ca Ca As Ag Ca Ag As Ag As Ca Ca As Ag Ca Ag As Ag As Ca Ca As Ag Ca Ag As Ag As Ca Ca As Ag Ca Ag As Ag As Ca Ca As Ag Ca Ag As Ag As Ca Ca As Ag Ca Ag As Ag As Ca Ca As Ag Ca Ag As Ag As Ca Ca As Ag Ca Ag As Ag As Ca Ca As Ag Ca Ag As Ag As Ca Ca As Ag Ca Ag As Ag As Ca Ca As Ag Ca Ag As Ag As Ca Ca As Ag Ca Ag As", "substrate_atoms": 132, "positions_from_the_learned_potential_A": [[-2.69, 2.91, 6.89], [-0.21, 7.15, 8.05], [-2.59, 5.58, 8.16], [-0.15, 4.0, 8.06], [-2.07, 3.65, 8.36], [-5.45, 1.96, 8.5], [-5.04, 5.59, 8.5], [-2.02, 7.37, 8.69], [-3.85, 0.38, 8.33], [-1.39, 1.82, 9.03], [-4.04, 3.6, 9.11], [-2.01, 7.16, 10.53], [-1.88, 3.87, 10.56], [-5.35, 1.75, 10.63], [-5.31, 5.65, 10.68], [-1.06, 1.85, 11.35], [-4.02, 3.73, 11.35], [-4.31, 7.42, 11.8], [-0.93, 5.47, 11.76], [-3.12, 1.87, 12.38], [-3.02, 5.57, 12.43], [-0.11, 0.19, 12.63], [-0.23, 3.4, 12.73], [-4.43, 7.24, 14.13], [-0.52, 5.57, 14.21], [-4.48, 4.02, 14.28], [-6.36, 3.71, 14.62], [-3.38, 1.91, 14.62], [-2.93, 5.62, 14.62], [-6.37, 0.0, 14.63], [-1.83, 0.31, 14.97], [-5.79, 1.86, 15.03], [-1.87, 3.52, 15.12], [-6.07, 7.12, 16.51], [-6.2, 3.9, 16.61], [-3.29, 1.86, 16.81], [-3.2, 5.57, 16.87], [-5.39, 1.8, 17.45], [-1.99, 3.71, 17.5], [-2.22, 0.0, 17.82], [-5.24, 5.51, 17.87], [-1.0, 1.86, 18.44], [-0.92, 5.57, 18.5], [-4.43, 0.19, 18.7], [-4.56, 3.4, 18.8], [-2.33, 7.2, 20.23], [-4.83, 5.56, 20.29], [-2.37, 3.98, 20.32], [-4.26, 3.69, 20.68], [-1.28, 1.92, 20.68], [-0.82, 5.54, 20.69], [-4.24, 7.41, 20.64], [-6.17, 0.26, 21.09], [-3.7, 1.84, 21.08], [-6.16, 3.49, 21.16], [-4.01, 7.15, 22.56], [-4.04, 3.84, 22.74], [-1.28, 2.05, 22.89], [-1.09, 5.41, 22.92], [-3.34, 1.75, 23.57], [-6.23, 3.71, 23.64], [-0.19, 0.02, 23.56], [-3.16, 5.58, 23.95], [-5.38, 1.6, 24.43], [-5.32, 5.71, 24.43], [-2.22, 0.07, 24.63], [-9.12, 2.91, 6.89], [-6.64, 7.15, 8.05], [-9.01, 5.58, 8.16], [-6.57, 4.0, 8.06], [-8.49, 3.65, 8.36], [-11.88, 1.96, 8.5], [-11.46, 5.59, 8.5], [-8.44, 7.37, 8.69], [-10.27, 0.38, 8.33], [-7.81, 1.82, 9.03], [-10.46, 3.6, 9.11], [-8.43, 7.16, 10.53], [-8.3, 3.87, 10.56], [-11.77, 1.75, 10.63], [-11.73, 5.65, 10.68], [-7.48, 1.85, 11.35], [-10.44, 3.73, 11.35], [-10.74, 7.42, 11.8], [-7.36, 5.47, 11.76], [-9.54, 1.87, 12.38], [-9.45, 5.57, 12.43], [-6.53, 0.19, 12.63], [-6.66, 3.4, 12.73], [-10.86, 7.24, 14.13], [-6.94, 5.57, 14.21], [-10.91, 4.02, 14.28], [-12.79, 3.71, 14.62], [-9.8, 1.91, 14.62], [-9.35, 5.62, 14.62], [-12.79, 0.0, 14.63], [-8.25, 0.31, 14.97], [-12.22, 1.86, 15.03], [-8.3, 3.52, 15.12], [-12.5, 7.12, 16.51], [-12.62, 3.9, 16.61], [-9.71, 1.86, 16.81], [-9.63, 5.57, 16.87], [-11.81, 1.8, 17.45], [-8.41, 3.71, 17.5], [-8.64, 0.0, 17.82], [-11.66, 5.51, 17.87], [-7.43, 1.86, 18.44], [-7.34, 5.57, 18.5], [-10.85, 0.19, 18.7], [-10.98, 3.4, 18.8], [-8.75, 7.24, 20.17], [-11.27, 5.57, 20.29], [-8.8, 3.96, 20.3], [-10.68, 3.71, 20.69], [-7.71, 1.92, 20.68], [-7.3, 5.54, 20.67], [-10.67, 7.42, 20.68], [-12.58, 0.27, 21.18], [-10.14, 1.86, 21.12], [-12.58, 3.46, 21.17], [-10.22, 7.1, 22.51], [-10.5, 3.94, 22.76], [-7.65, 1.98, 22.9], [-7.61, 5.47, 22.91], [-9.7, 1.72, 23.54], [-12.67, 3.59, 23.63], [-6.33, 7.36, 23.36], [-9.63, 5.64, 24.04], [-11.76, 1.64, 24.29], [-11.67, 6.26, 24.77], [-8.77, 0.19, 24.93], [-4.61, 2.34, 49.11], [-4.6, 7.22, 48.9], [-2.46, 5.31, 48.53], [-2.47, 1.3, 47.32], [-4.61, 3.7, 46.92], [-4.61, 6.44, 46.33], [-2.47, 4.31, 44.86], [-4.6, 1.79, 44.84], [-2.47, 7.33, 44.78], [-4.61, 6.45, 43.33], [-4.61, 3.66, 42.81], [-2.46, 1.49, 42.32], [-2.46, 5.2, 41.25], [-4.61, 7.37, 40.76], [-4.61, 2.74, 40.24], [-2.47, 0.61, 38.71], [-4.61, 5.52, 38.71], [-2.46, 3.65, 38.71], [-4.61, 2.74, 37.18], [-4.61, 7.37, 36.66], [-2.46, 5.2, 36.16], [-2.46, 1.49, 35.1], [-4.61, 3.66, 34.61], [-4.61, 6.45, 34.09], [-2.47, 4.32, 32.55], [-4.61, 1.81, 32.55], [-2.46, 7.36, 32.55], [-4.61, 6.45, 31.02], [-4.58, 3.66, 30.51], [-2.46, 1.5, 30.03], [-2.46, 5.16, 28.87], [-4.66, 7.42, 28.41], [-4.68, 2.81, 27.87], [-2.44, 0.69, 26.67], [-4.78, 5.36, 26.68], [-2.44, 3.66, 26.16], [-8.89, 2.34, 49.11], [-8.89, 7.22, 48.9], [-6.74, 5.31, 48.53], [-6.75, 1.3, 47.32], [-8.89, 3.7, 46.92], [-8.89, 6.44, 46.33], [-6.75, 4.31, 44.86], [-8.88, 1.79, 44.84], [-6.75, 7.33, 44.78], [-8.89, 6.45, 43.33], [-8.89, 3.66, 42.81], [-6.75, 1.49, 42.32], [-6.75, 5.2, 41.25], [-8.89, 7.37, 40.76], [-8.89, 2.74, 40.24], [-6.75, 0.61, 38.71], [-8.89, 5.52, 38.71], [-6.75, 3.65, 38.71], [-8.89, 2.74, 37.18], [-8.89, 7.37, 36.66], [-6.75, 5.2, 36.16], [-6.75, 1.49, 35.1], [-8.89, 3.66, 34.61], [-8.89, 6.45, 34.09], [-6.75, 4.32, 32.55], [-8.89, 1.81, 32.55], [-6.75, 7.36, 32.55], [-8.89, 6.45, 31.02], [-8.9, 3.67, 30.6], [-6.74, 1.53, 30.0], [-6.74, 5.25, 29.08], [-8.9, 0.01, 28.58], [-8.94, 2.69, 28.08], [-6.99, 0.83, 26.34], [-8.89, 5.44, 26.98], [-6.98, 3.73, 26.55], [-0.33, 2.34, 49.11], [-0.32, 7.22, 48.9], [-11.03, 5.31, 48.53], [-11.03, 1.3, 47.32], [-0.32, 3.7, 46.92], [-0.33, 6.44, 46.33], [-11.03, 4.31, 44.86], [-0.32, 1.79, 44.84], [-11.03, 7.33, 44.78], [-0.32, 6.45, 43.33], [-0.32, 3.66, 42.81], [-11.03, 1.49, 42.32], [-11.03, 5.2, 41.25], [-0.32, 7.37, 40.76], [-0.32, 2.74, 40.24], [-11.03, 0.61, 38.71], [-0.32, 5.52, 38.71], [-11.03, 3.65, 38.71], [-0.32, 2.74, 37.18], [-0.32, 7.37, 36.66], [-11.03, 5.2, 36.16], [-11.03, 1.49, 35.1], [-0.32, 3.66, 34.61], [-0.32, 6.45, 34.09], [-11.03, 4.32, 32.55], [-0.32, 1.81, 32.55], [-11.03, 7.36, 32.55], [-0.32, 6.45, 31.02], [-0.35, 3.65, 30.48], [-11.06, 1.5, 29.99], [-11.06, 5.2, 29.03], [-0.29, 7.36, 28.41], [-0.21, 2.77, 27.8], [-10.95, 0.47, 26.26], [-0.21, 5.27, 26.51], [-10.77, 3.66, 26.42]], "relaxed_positions_A": [[-2.69, 2.91, 6.89], [-0.21, 7.15, 8.05], [-2.59, 5.58, 8.16], [-0.15, 4.0, 8.06], [-2.07, 3.65, 8.36], [-5.45, 1.96, 8.5], [-5.04, 5.59, 8.5], [-2.02, 7.37, 8.69], [-3.85, 0.38, 8.33], [-1.39, 1.82, 9.03], [-4.04, 3.6, 9.11], [-2.01, 7.16, 10.53], [-1.88, 3.87, 10.56], [-5.35, 1.75, 10.63], [-5.31, 5.65, 10.68], [-1.06, 1.85, 11.35], [-4.02, 3.73, 11.35], [-4.31, 7.42, 11.8], [-0.93, 5.47, 11.76], [-3.12, 1.87, 12.38], [-3.02, 5.57, 12.43], [-0.11, 0.19, 12.63], [-0.23, 3.4, 12.73], [-4.43, 7.24, 14.13], [-0.52, 5.57, 14.21], [-4.48, 4.02, 14.28], [-6.36, 3.71, 14.62], [-3.38, 1.91, 14.62], [-2.93, 5.62, 14.62], [-6.37, 0.0, 14.63], [-1.83, 0.31, 14.97], [-5.79, 1.86, 15.03], [-1.87, 3.52, 15.12], [-6.07, 7.12, 16.51], [-6.2, 3.9, 16.61], [-3.29, 1.86, 16.81], [-3.2, 5.57, 16.87], [-5.39, 1.8, 17.45], [-1.99, 3.71, 17.5], [-2.22, 0.0, 17.82], [-5.24, 5.51, 17.87], [-1.0, 1.86, 18.44], [-0.92, 5.57, 18.5], [-4.43, 0.19, 18.7], [-4.56, 3.4, 18.8], [-2.33, 7.21, 20.2], [-4.83, 5.56, 20.29], [-2.37, 3.97, 20.29], [-4.26, 3.7, 20.69], [-1.3, 1.91, 20.68], [-0.83, 5.54, 20.7], [-4.25, 7.41, 20.67], [-6.18, 0.25, 21.13], [-3.72, 1.84, 21.07], [-6.16, 3.49, 21.13], [-3.93, 7.12, 22.53], [-4.04, 3.85, 22.72], [-1.3, 2.03, 22.88], [-1.09, 5.41, 22.91], [-3.36, 1.72, 23.56], [-6.23, 3.71, 23.65], [-0.21, 0.03, 23.56], [-3.16, 5.57, 23.98], [-5.4, 1.6, 24.38], [-5.33, 5.74, 24.42], [-2.22, 0.08, 24.65], [-9.12, 2.91, 6.89], [-6.64, 7.15, 8.05], [-9.01, 5.58, 8.16], [-6.57, 4.0, 8.06], [-8.49, 3.65, 8.36], [-11.88, 1.96, 8.5], [-11.46, 5.59, 8.5], [-8.44, 7.37, 8.69], [-10.27, 0.38, 8.33], [-7.81, 1.82, 9.03], [-10.46, 3.6, 9.11], [-8.43, 7.16, 10.53], [-8.3, 3.87, 10.56], [-11.77, 1.75, 10.63], [-11.73, 5.65, 10.68], [-7.48, 1.85, 11.35], [-10.44, 3.73, 11.35], [-10.74, 7.42, 11.8], [-7.36, 5.47, 11.76], [-9.54, 1.87, 12.38], [-9.45, 5.57, 12.43], [-6.53, 0.19, 12.63], [-6.66, 3.4, 12.73], [-10.86, 7.24, 14.13], [-6.94, 5.57, 14.21], [-10.91, 4.02, 14.28], [-12.79, 3.71, 14.62], [-9.8, 1.91, 14.62], [-9.35, 5.62, 14.62], [-12.79, 0.0, 14.63], [-8.25, 0.31, 14.97], [-12.22, 1.86, 15.03], [-8.3, 3.52, 15.12], [-12.5, 7.12, 16.51], [-12.62, 3.9, 16.61], [-9.71, 1.86, 16.81], [-9.63, 5.57, 16.87], [-11.81, 1.8, 17.45], [-8.41, 3.71, 17.5], [-8.64, 0.0, 17.82], [-11.66, 5.51, 17.87], [-7.43, 1.86, 18.44], [-7.34, 5.57, 18.5], [-10.85, 0.19, 18.7], [-10.98, 3.4, 18.8], [-8.75, 7.24, 20.16], [-11.27, 5.57, 20.3], [-8.81, 3.96, 20.27], [-10.69, 3.71, 20.71], [-7.72, 1.92, 20.68], [-7.3, 5.53, 20.68], [-10.68, 7.42, 20.69], [-12.58, 0.26, 21.18], [-10.15, 1.86, 21.12], [-12.59, 3.45, 21.15], [-10.21, 7.09, 22.51], [-10.51, 3.96, 22.74], [-7.69, 2.05, 22.86], [-7.63, 5.41, 22.89], [-9.69, 1.71, 23.55], [-12.7, 3.57, 23.63], [-6.49, 7.37, 23.43], [-9.63, 5.63, 24.06], [-11.76, 1.64, 24.25], [-11.64, 6.31, 24.79], [-8.54, 0.15, 24.78], [-4.6, 2.35, 49.16], [-4.59, 7.23, 48.95], [-2.45, 5.32, 48.57], [-2.46, 1.31, 47.37], [-4.6, 3.71, 46.96], [-4.6, 6.45, 46.38], [-2.46, 4.32, 44.91], [-4.59, 1.8, 44.88], [-2.46, 7.34, 44.82], [-4.6, 6.46, 43.38], [-4.6, 3.67, 42.86], [-2.45, 1.5, 42.36], [-2.45, 5.21, 41.3], [-4.6, 7.38, 40.81], [-4.6, 2.75, 40.29], [-2.45, 0.62, 38.76], [-4.6, 5.53, 38.76], [-2.45, 3.66, 38.75], [-4.6, 2.75, 37.22], [-4.6, 7.38, 36.7], [-2.45, 5.21, 36.21], [-2.45, 1.5, 35.15], [-4.6, 3.67, 34.65], [-4.6, 6.46, 34.13], [-2.45, 4.33, 32.6], [-4.6, 1.82, 32.6], [-2.45, 7.37, 32.6], [-4.6, 6.46, 31.07], [-4.56, 3.67, 30.55], [-2.45, 1.5, 30.09], [-2.46, 5.15, 28.87], [-4.63, 7.43, 28.44], [-4.66, 2.81, 27.94], [-2.43, 0.71, 26.69], [-4.78, 5.38, 26.7], [-2.41, 3.66, 26.16], [-8.88, 2.35, 49.16], [-8.88, 7.23, 48.95], [-6.73, 5.32, 48.57], [-6.74, 1.31, 47.37], [-8.88, 3.71, 46.96], [-8.88, 6.45, 46.38], [-6.74, 4.32, 44.91], [-8.87, 1.8, 44.88], [-6.74, 7.34, 44.82], [-8.88, 6.46, 43.38], [-8.88, 3.67, 42.86], [-6.74, 1.5, 42.36], [-6.74, 5.21, 41.3], [-8.88, 7.38, 40.81], [-8.88, 2.75, 40.29], [-6.74, 0.62, 38.76], [-8.88, 5.53, 38.76], [-6.74, 3.66, 38.75], [-8.88, 2.75, 37.22], [-8.88, 7.38, 36.7], [-6.74, 5.21, 36.21], [-6.74, 1.5, 35.15], [-8.88, 3.67, 34.65], [-8.88, 6.46, 34.13], [-6.74, 4.33, 32.6], [-8.88, 1.82, 32.6], [-6.74, 7.37, 32.6], [-8.88, 6.46, 31.07], [-8.89, 3.68, 30.62], [-6.74, 1.53, 30.06], [-6.72, 5.25, 29.11], [-8.89, 0.02, 28.57], [-8.92, 2.69, 28.1], [-6.92, 0.81, 26.4], [-8.84, 5.39, 26.99], [-6.9, 3.69, 26.59], [-0.32, 2.35, 49.16], [-0.31, 7.23, 48.95], [-11.02, 5.32, 48.57], [-11.02, 1.31, 47.37], [-0.31, 3.71, 46.96], [-0.32, 6.45, 46.38], [-11.02, 4.32, 44.91], [-0.31, 1.8, 44.88], [-11.02, 7.34, 44.82], [-0.31, 6.46, 43.38], [-0.31, 3.67, 42.86], [-11.02, 1.5, 42.36], [-11.02, 5.21, 41.3], [-0.31, 7.38, 40.81], [-0.31, 2.75, 40.29], [-11.02, 0.62, 38.76], [-0.31, 5.53, 38.76], [-11.02, 3.66, 38.75], [-0.31, 2.75, 37.22], [-0.31, 7.38, 36.7], [-11.02, 5.21, 36.21], [-11.02, 1.5, 35.15], [-0.31, 3.67, 34.65], [-0.31, 6.46, 34.13], [-11.02, 4.33, 32.6], [-0.31, 1.82, 32.6], [-11.02, 7.37, 32.6], [-0.31, 6.46, 31.07], [-0.33, 3.67, 30.52], [-11.03, 1.5, 30.06], [-11.03, 5.2, 29.03], [-0.28, 7.38, 28.43], [-0.19, 2.78, 27.88], [-11.01, 0.51, 26.32], [-0.21, 5.29, 26.54], [-10.77, 3.65, 26.41]], "largest_force_eV_per_A": 0.021}, "notes_on_the_results": {"warnings": ["Y₃TaO₇'s bare levels, and so the dipole, are those of its partly filled plane, and may be far from a real surface's. So may the line-up, where the crystals hardly bond.", "The comparison with measurements had no search of the whole zone, and took every spin–orbit shift from r²SCAN, so it doesn't test how the edges of CaAgAs are found here."]}, "run_times": ["structure search with the learned potential PET-MAD and D3 (240 atoms): 957 s on 16 vCPUs (AMD EPYC).", "r²SCAN+rVV10 potentials and edges of a bulk crystal in our DFT code, 2 runs (9 to 22 atoms): 6 to 15 s each on 16 vCPUs (AMD EPYC).", "HSE06 band edges of a bulk crystal in our DFT code (22 atoms): 13 s on 60 vCPUs (AMD EPYC).", "HSE06 band edges of a bulk crystal in our DFT code (9 atoms): 12 s on 16 vCPUs (AMD EPYC).", "r²SCAN+rVV10 relaxation of a slab in our DFT code, 7 runs (108 to 240 atoms): 67 to 1,863 s each on 16 vCPUs (AMD EPYC, Intel Xeon).", "r²SCAN+rVV10 single point of a slab in our DFT code, 7 runs (108 to 240 atoms): 95 to 1,029 s each on 16 vCPUs (Intel Xeon).", "HSE06 band edges of Y₃TaO₇, at listed points and over the zone, in our DFT code (22 atoms): 29 s on 16 vCPUs (Intel Xeon).", "HSE06 band edges of CaAgAs, at listed points and over the zone, in our DFT code (9 atoms): 65 s on 16 vCPUs (Intel Xeon).", "HSE06 band edges of CaAgAs over the zone, without and with spin–orbit coupling, each started from r²SCAN, in our DFT code (9 atoms): 1,268 s on 16 vCPUs (Intel Xeon)."]}